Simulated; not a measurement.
{"property": "nucleation of a metal on a surface: a small cluster, flat against heaped", "metal": "Ag", "atoms": 2, "substrate": "Rh(111)", "series": ["Ag clusters on Rh(111), by the number of atoms", "Clusters of 2 atoms on Rh(111), by the metal", "Clusters of 2 Ag atoms, by the substrate"], "slab": "The slab was cut from the bulk crystal, and its lowest 32 atoms are held. Its cell has 64 atoms.", "method": "Plane-wave PAW DFT, with a dipole correction, a 3×3 k-mesh and 0.15 eV of Gaussian smearing, from which the energies are extrapolated to none. PBEsol (cutoff 420 eV) chose the structures. r²SCAN+rVV10 (450 eV) and RPBE (420 eV) relaxed those again wherever they give a value, with no wider search. Each of these has its own lattice constant. In the DFT code each final energy had a search for lower electronic states with collinear spins, which doesn't try every magnetic order. There is no spin–orbit, zero-point or thermal term, and no vibrations were calculated. The free atom is in each method's lowest state, which needn't be the real atom's.", "search": "The learned potentials PET-MAD-S v1.6.0 and PET-OMat-S v1.0.0 (with D3) relaxed 200 random, grown and altered starts, and any that split or came within 4.3 Å of its periodic image was dropped. PBEsol at 420 eV on a 2×2 k-mesh shifted off Γ began to relax 6 of their low structures, and went on with 3, of which 2 had the full settings. A potential also chose some of the relaxations' steps, but every structure here ends on DFT's own forces (at most 0.06 eV/Å, or 0.08 in the other relaxed methods).", "definitions": "A cluster is heaped if an atom sits on top of others, or stands over 1.2 Å above one and clearly further from the slab, so an upright one counts. Any other is called flat, and can be tilted, puckered or even three-dimensional. Either may be a saddle. One under which a bond of the slab has parted counts apart, as reacted. Reactions, alloying and defects weren't searched for. But for their difference, the energies are of the lower of flat and heaped, and a positive binding is a gain.", "known_errors": "This method missed our own marks against measurements. In r²SCAN+rVV10, dimers' binding on metals had a median error of 47% (0.09 eV; always guessing the measured median gives 34%), too strong in 6 of 14, with the right sign in 10 of 11 changes over 0.1 eV. Lone atoms' binding, nearly all on metals, had a median error of 26% (0.53 eV; always guessing the measured median gives 15%), too strong in 21 of 26, with the right sign in 48 of 62 changes over 0.1 eV. Whether the flat cluster of six is the lower gave the observed wetting in 50 of 59 pairs, and wrongly said 'wets' in 9 and 'does not wet' in 0, while guessing that metals alone are wetted gets 50. No nitride, silica or passivated face was among these. A search of twice the effort from another seed, on 25 random pairs of this sort, ended over 0.1 eV lower for 8 of 129 structures and as much higher for 1 (by at most 1.2 eV, or 11% of that one's binding against free atoms). It found 6 forms that the first hadn't, and missed 3. With a denser mesh (and a metal one layer thicker) or a wider sheet, the binding per atom of 12 clusters of four against free atoms moved by at most 0.09 eV (2%). Heaped less flat moved by at most 0.11 eV (10% of its mean size), but for one case whose new search missed the lowest heap, by 2.0 eV.", "doubts": ["Some of these results are doubtful; see the notes after them."], "energies_eV": {"binding per atom, against lone adatoms": {"PBEsol": 0.09, "r²SCAN+rVV10": 0.09, "RPBE": 0.05}, "binding of the last atom, against a lone adatom": {"PBEsol": 0.17, "r²SCAN+rVV10": 0.18, "RPBE": 0.09}, "energy per atom over the bulk metal": {"PBEsol": 0.21, "r²SCAN+rVV10": 0.22, "RPBE": 0.0}, "binding per atom, against free atoms": {"PBEsol": 2.88, "r²SCAN+rVV10": 2.95, "RPBE": 2.01}}, "agreement_on_the_sign": {"binding per atom, against lone adatoms": "all 3 methods agree"}, "forms_not_found": {"heaped": "The potentials' search gave no heaped structure, so DFT tried none."}, "structures_in_PBEsol": {"surface_cell_ang": [[10.69, 0.0], [5.35, 9.26]], "flat": {"shape": "a line", "raised_atoms": 0, "distances_between_neighbours_ang": [2.77], "each_atom's_nearest_in_the_slab_ang": ["Rh 2.70, Rh 2.70, Rh 2.72", "Rh 2.70, Rh 2.70, Rh 2.72"], "heights_over_the_clean_slab's_highest_atom_but_H_ang": [2.21, 2.21], "largest_move_of_a_slab_atom_but_H_ang": 0.04, "bader_charge_e": 0.17, "atoms'_Hirshfeld_moments_muB": [0.0, 0.0], "moment_of_the_cell_muB": 0.0, "work_function_eV": 4.52, "binding_within_the_cluster_lifted_off_and_frozen_eV": 1.8, "binding_of_that_frozen_cluster_to_the_slab_eV": 3.96, "distance_to_its_periodic_image_ang": 7.9, "atoms_from_its_middle_ang": ["Ag -0.69 1.20 0.00", "Ag 0.69 -1.20 0.00"], "nearest_slab_atoms_ang": ["Rh 2.05 -1.95 -2.21", "Rh -0.66 2.75 -2.21", "Rh -0.68 -1.94 -2.20", "Rh -2.03 0.38 -2.20", "Rh 0.70 0.41 -2.19"]}}, "lone_adatom": {"binding_against_the_free_atom_eV": {"PBEsol": 2.79, "r²SCAN+rVV10": 2.87, "RPBE": 1.97}, "in_PBEsol": {"each_atom's_nearest_in_the_slab_ang": ["Rh 2.68, Rh 2.68, Rh 2.68"], "heights_over_the_clean_slab's_highest_atom_but_H_ang": [2.17], "largest_move_of_a_slab_atom_but_H_ang": 0.03, "bader_charge_e": 0.12, "atoms'_Hirshfeld_moments_muB": [0.0], "moment_of_the_cell_muB": 0.0, "work_function_eV": 4.77}}, "free_atom's_unpaired_electrons": {"PBEsol": 1.0, "r²SCAN+rVV10": 1.0, "RPBE": 1.0}, "bulk_metal_cohesive_energy_eV": {"PBEsol": 3.09, "r²SCAN+rVV10": 3.17, "RPBE": 2.02}, "clean_slab_in_PBEsol": {"work_function_eV": 5.29}, "notes_on_the_results": {"doubts": ["The clean slab is magnetic in r²SCAN+rVV10, which may be an artefact, and the energies there include whatever of that magnetism the metal quenches."]}, "run_times": ["search for a cluster's structures on the learned potential PET-MAD-S v1.6.0, 2 runs (65 to 66 atoms): 129 to 272 s each on 8 vCPUs (AMD EPYC).", "search for a cluster's structures on the learned potential PET-OMat-S v1.0.0, 2 runs (65 to 66 atoms): 60 to 171 s each on 8 vCPUs (AMD EPYC, Intel Xeon).", "PBEsol points of a first look at a cluster (first steps chosen on PET-MAD-S v1.6.0, corrected to them), in the DFT code, 5 runs (65 to 66 atoms): 48 to 106 s each on 8 vCPUs (AMD EPYC, AMD EPYC 9755, Intel Xeon).", "PBEsol points of a first look at a cluster (first steps chosen on PET-OMat-S v1.0.0, corrected to them), in the DFT code, 3 runs (66 atoms): 63 to 193 s each on 8 vCPUs (AMD EPYC, AMD EPYC 9755, Intel Xeon).", "PBEsol points that relax a cluster, with the search for lower states (first steps chosen on PET-MAD-S v1.6.0, corrected to them), in the DFT code, 3 runs (65 to 66 atoms): 314 to 735 s each on 16 vCPUs (AMD EPYC, Intel Xeon).", "PBEsol points that relax a cluster, with the search for lower states (first steps chosen on PET-OMat-S v1.0.0, corrected to them), in the DFT code (66 atoms): 239 s on 16 vCPUs (AMD EPYC).", "r²SCAN+rVV10 points that relax a cluster, with the search for lower states (first steps chosen on PET-MAD-S v1.6.0, corrected to them), in the DFT code, 2 runs (65 to 66 atoms): 389 to 805 s each on 16 vCPUs (AMD EPYC, Intel Xeon).", "RPBE points that relax a cluster, with the search for lower states (first steps chosen on PET-MAD-S v1.6.0, corrected to them), in the DFT code, 2 runs (65 to 66 atoms): 297 to 327 s each on 16 vCPUs (AMD EPYC).", "PBEsol single points of a cluster lifted off its slab, with the search for lower states, in the DFT code (2 atoms): 11 s on 8 vCPUs (Intel Xeon).", "r²SCAN+rVV10 relaxation of a bulk metal in the DFT code, 2 runs (1 atoms): 8 to 9 s each on 8 vCPUs (AMD EPYC).", "r²SCAN+rVV10 relaxation of a clean slab (64 atoms): 2,355 s on 16 vCPUs (Intel Xeon).", "PBEsol relaxation of a bulk metal in the DFT code, 2 runs (1 atoms): 8 s each on 8 vCPUs (AMD EPYC).", "PBEsol relaxation of a clean slab, 2 runs (64 atoms): 54 to 600 s each on 16 vCPUs (AMD EPYC, Intel Xeon).", "test of whether clusters break a slab's bonds, on the learned potential PET-MAD-S v1.6.0 (68 atoms): 119 s on 4 vCPUs (AMD EPYC).", "test of whether clusters break a slab's bonds, on the learned potential PET-OMat-S v1.0.0 (68 atoms): 72 s on 4 vCPUs (AMD EPYC).", "RPBE relaxation of a bulk metal in the DFT code, 2 runs (1 atoms): 8 s each on 8 vCPUs (AMD EPYC).", "RPBE relaxation of a clean slab, 2 runs (64 atoms): 99 to 563 s each on 16 vCPUs (Intel Xeon).", "PBEsol single point of a clean slab, with the search for lower states, in the DFT code (64 atoms): 215 s on 16 vCPUs (AMD EPYC).", "PBEsol states of a free atom in the DFT code (1 atoms): 9 s on 8 vCPUs (AMD EPYC).", "r²SCAN+rVV10 single point of a clean slab, with the search for lower states, in the DFT code (64 atoms): 660 s on 16 vCPUs (Intel Xeon).", "r²SCAN+rVV10 states of a free atom in the DFT code (1 atoms): 28 s on 8 vCPUs (AMD EPYC).", "RPBE single point of a clean slab, with the search for lower states, in the DFT code (64 atoms): 934 s on 16 vCPUs (Intel Xeon).", "RPBE states of a free atom in the DFT code (1 atoms): 10 s on 8 vCPUs (AMD EPYC)."]}